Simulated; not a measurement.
{"material": "P-3m1 SrZn₂As₂(0001) on P-3m1 ZrS₂(0001)", "family": "junctions of semiconductors and insulators", "design": {"substrate": "ZrS2", "film": "SrZn2As2", "fit": 1}, "method": "One abrupt interface between two stoichiometric slabs in vacuum, at 0 K, with the film strained to the substrate. Indices are on the axes of each space group's standard setting. Each crystal was relaxed beforehand in r²SCAN+rVV10 in VASP. The learned potential PET-MAD ranked its faces and endings, and with D3 chose the arrangement, and but for magnetic metals and some other magnets set the film's thinning and inner displacements and each slab's far face, which DFT holds as they are. r²SCAN+rVV10 in our DFT code (PAW, 480 eV, dipole correction) relaxed up to 6 Å on each side of the interface, and the same atoms of each slab alone, for up to three pairs of endings. The values are those of the pair with the highest work of separation less the cost of its two cuts, which is the potential's less what the bare slabs gain in DFT. Band edges are those of the unstrained bulk crystals in HSE06, plus any spin–orbit shift from r²SCAN in VASP, lined up by the atoms' potentials in each slab's middle, and followed to the interface along any field there.", "check_against_measurements": {"summary": "The valence offsets were compared with published measurements on 103 pairs, whatever face was measured, and the conduction offsets on 40, many of them derived from measured gaps. They were 0.91 and 0.93 eV off (root mean square). Half of the valence offsets were within 0.38 eV, but 19 missed by over 1 eV, and the worst by 3.9 eV. Sorted afterwards, those with a face that is said to be made neutral by a partly filled plane, or with a warning of a field, did no better than predicting no change, and those with a gap of over 6 eV were about 1.2 eV off. The work and the dipole are unchecked. About a fifth of the library was added after this comparison: most of its magnets, ordered alloys and semimetals, every crystal of over 24 atoms, and those with Pr, Nd or a noble gas.", "properties": {"valence offset": {"bar": "missed, with a mean error in a change of 0.92 eV, against a bar of 0.35 and 1.76 for predicting no change", "least_change_taken_as_resolved": "0.95 eV"}, "conduction offset": {"bar": "missed, with a mean error in a change of 0.70 eV, against a bar of 0.35 and 1.42 for predicting no change", "least_change_taken_as_resolved": "0.95 eV"}}}, "warnings": ["Nothing tests how far the two crystals would react in time, or whether this interface could be grown. Other faces, endings or oxygen contents can give very different values."], "caution": "Some of these results are doubtful; see the notes after them.", "substrate": {"formula": "ZrS2", "space_group": "P-3m1", "lattice_lengths_A": [3.678, 3.678, 5.856], "face": "(0001)", "cells_in_the_ending": 1, "outer_planes_before_relaxing": "S, Zr at 1.4 Å, S at 2.9 Å", "on_the_relaxed_bare_face": "each element's outermost atom lies at a depth of 0.0 Å for S and 1.4 Å for Zr", "hse06_gap_eV": 1.67, "r2scan_rvv10_gap_without_spin_orbit_coupling_eV": 1.17, "spin_orbit_coupling_included": true, "bare_ionisation_energy_eV": 6.84, "bare_electron_affinity_eV": 5.17}, "film": {"formula": "SrZn2As2", "space_group": "P-3m1", "lattice_lengths_A": [4.202, 4.202, 7.247], "face": "(0001)", "cells_in_the_ending": 1, "outer_planes_before_relaxing": "Zn, As at 0.7 Å, Sr at 2.7 Å", "on_the_relaxed_bare_face": "each element's outermost atom lies at a depth of 0.0 Å for Zn, 0.3 Å for As and 2.4 Å for Sr", "note": "The lattice lengths are the unstrained crystal's, and the bare levels the strained film's.", "hse06_gap_eV": 1.09, "r2scan_rvv10_gap_without_spin_orbit_coupling_eV": 0.73, "spin_orbit_coupling_included": true, "bare_ionisation_energy_eV": 4.73, "bare_electron_affinity_eV": 3.64}, "fit": "3 cells of SrZn₂As₂(0001) on 4 of ZrS₂(0001), with [01-10] along [11-20], in 46.9 Å² and 108 atoms; the film is strained by +1.1% and +1.1% in the plane and −0.6% along its normal", "values": {"valence_offset_eV": 1.46, "conduction_offset_eV": 0.88, "work_of_separation_J_per_m2": 0.38, "shortest_distance_across_A": 2.59, "interface_dipole_eV": -0.65, "alignment": "staggered (type II), with the lower conduction edge in ZrS₂ and the higher valence edge in SrZn₂As₂"}, "standard_errors": {"valence_offset_eV": 0.2, "conduction_offset_eV": 0.2, "interface_dipole_eV": 0.2}, "definitions": {"valence_offset_eV": "The film's valence edge less the substrate's.", "conduction_offset_eV": "The film's conduction edge less the substrate's.", "work_of_separation_J_per_m2": "The energy to part the interface into two relaxed slabs, with the film still strained.", "shortest_distance_across_A": "The shortest distance between an atom of the substrate and one of the film.", "interface_dipole_eV": "How far joining raises the film's levels against the substrate's, from where a common vacuum level puts them.", "standard_errors": "Rough allowances for tied endings, a field in a slab, charge in r²SCAN's bands or a semimetal's gap on the k-mesh. They aren't statistical, and leave out the method's own error."}, "search": ["the learned potential PET-MAD, with D3's dispersion, relaxed 32 placings, and has a work of separation of 0.52 J/m² for this one", "ZrS₂ ends, before relaxing and in one cell of its face, in S, Zr at 1.4 Å, S at 2.9 Å", "SrZn₂As₂ ends, before relaxing and in one cell of its face, in Zn, As at 0.7 Å, Sr at 2.7 Å"], "other_endings": [], "bonding": "shortest distance across 2.59 Å (Zn–S, the film's atom first); contacts within 1.17 times their covalent radii and 0.7 Å of both atoms' shortest: Zn–S 2.1 per nm² at 2.59 Å", "structure": {"cell_A": [[7.356, 0.0, 0.0], [-3.678, 6.37, 0.0], [0.0, 0.0, 64.0]], "symbols": "S Zr S S Zr S S Zr S S Zr S S Zr S S Zr S S Zr S S Zr S S Zr S S Zr S S Zr S S Zr S S Zr S S Zr S S Zr S S Zr S Zn As Sr As Zn Zn As Sr As Zn Zn As Sr As Zn Zn As Sr As Zn Zn As Sr As Zn Zn As Sr As Zn Zn As Sr As Zn Zn As Sr As Zn Zn As Sr As Zn Zn As Sr As Zn Zn As Sr As Zn Zn As Sr As Zn", "substrate_atoms": 48, "positions_from_the_learned_potential_A": [[1.84, 1.05, 7.17], [3.67, 6.36, 8.61], [-0.0, 2.12, 10.04], [1.84, 1.06, 12.96], [0.0, 0.0, 14.4], [0.0, 2.12, 15.84], [1.84, 1.06, 18.82], [0.0, 0.0, 20.26], [0.0, 2.12, 21.7], [1.85, 1.11, 24.62], [0.02, 0.05, 26.04], [0.0, 2.16, 27.51], [-0.0, 4.24, 7.17], [5.51, 3.17, 8.61], [-1.84, 5.3, 10.04], [0.0, 4.25, 12.96], [-1.84, 3.19, 14.4], [-1.84, 5.31, 15.84], [0.0, 4.25, 18.82], [-1.84, 3.19, 20.26], [-1.84, 5.31, 21.7], [0.03, 4.29, 24.62], [-1.83, 3.22, 26.03], [-1.82, 5.33, 27.49], [5.52, 1.05, 7.17], [-0.0, 6.36, 8.61], [3.68, 2.12, 10.04], [5.52, 1.06, 12.96], [3.68, 0.0, 14.4], [3.68, 2.12, 15.84], [5.52, 1.06, 18.82], [3.68, 0.0, 20.26], [3.68, 2.12, 21.7], [5.53, 1.09, 24.62], [3.68, 0.04, 26.04], [3.68, 2.17, 27.49], [3.68, 4.24, 7.17], [1.84, 3.17, 8.61], [1.84, 5.3, 10.04], [3.68, 4.25, 12.96], [1.84, 3.19, 14.4], [1.84, 5.31, 15.84], [3.68, 4.25, 18.82], [1.84, 3.19, 20.26], [1.84, 5.31, 21.7], [3.68, 4.29, 24.63], [1.85, 3.22, 26.06], [1.86, 5.38, 27.56], [4.48, 1.52, 56.83], [2.03, 5.77, 56.5], [-0.42, 1.52, 54.4], [4.49, 1.52, 52.44], [2.03, 5.77, 51.73], [4.48, 1.52, 49.86], [2.03, 5.77, 49.16], [-0.42, 1.52, 47.2], [4.49, 1.52, 45.24], [2.03, 5.77, 44.53], [4.48, 1.52, 42.66], [2.03, 5.77, 41.95], [-0.42, 1.52, 39.99], [4.49, 1.52, 38.03], [2.03, 5.77, 37.32], [4.48, 1.52, 35.45], [2.03, 5.76, 34.78], [-0.43, 1.5, 32.76], [4.5, 1.5, 30.78], [2.02, 5.74, 30.11], [0.8, 3.64, 56.83], [2.03, 1.52, 56.5], [3.26, 3.65, 54.4], [0.81, 3.64, 52.44], [2.03, 1.52, 51.73], [0.81, 3.64, 49.86], [2.03, 1.52, 49.16], [3.26, 3.64, 47.2], [0.81, 3.64, 45.24], [2.03, 1.52, 44.53], [0.81, 3.64, 42.66], [2.03, 1.52, 41.95], [3.26, 3.64, 39.99], [0.81, 3.64, 38.03], [2.03, 1.52, 37.32], [0.81, 3.64, 35.45], [2.03, 1.52, 34.77], [3.25, 3.65, 32.74], [0.8, 3.64, 30.81], [2.03, 1.52, 30.34], [-2.87, 5.77, 56.83], [-1.65, 3.64, 56.5], [-0.42, 5.77, 54.4], [-2.87, 5.77, 52.44], [-1.64, 3.64, 51.73], [-2.87, 5.77, 49.86], [-1.65, 3.64, 49.16], [-0.42, 5.77, 47.2], [-2.87, 5.77, 45.24], [-1.64, 3.64, 44.53], [-2.87, 5.77, 42.66], [-1.65, 3.64, 41.95], [-0.42, 5.77, 39.99], [-2.87, 5.77, 38.03], [-1.64, 3.64, 37.32], [-2.87, 5.77, 35.45], [-1.65, 3.64, 34.77], [-0.41, 5.77, 32.75], [-2.89, 5.77, 30.79], [-1.64, 3.65, 30.34]], "relaxed_positions_A": [[1.84, 1.05, 7.17], [3.67, 6.36, 8.61], [-0.0, 2.12, 10.04], [1.84, 1.06, 12.96], [0.0, 0.0, 14.4], [0.0, 2.12, 15.84], [1.84, 1.06, 18.82], [0.0, 0.0, 20.26], [0.0, 2.12, 21.7], [1.85, 1.11, 24.63], [0.02, 0.05, 26.06], [-0.0, 2.16, 27.52], [-0.0, 4.24, 7.17], [5.51, 3.17, 8.61], [-1.84, 5.3, 10.04], [0.0, 4.25, 12.96], [-1.84, 3.19, 14.4], [-1.84, 5.31, 15.84], [0.0, 4.25, 18.82], [-1.84, 3.19, 20.26], [-1.84, 5.31, 21.7], [0.03, 4.29, 24.63], [-1.82, 3.23, 26.03], [-1.82, 5.33, 27.5], [5.52, 1.05, 7.17], [-0.0, 6.36, 8.61], [3.68, 2.12, 10.04], [5.52, 1.06, 12.96], [3.68, 0.0, 14.4], [3.68, 2.12, 15.84], [5.52, 1.06, 18.82], [3.68, 0.0, 20.26], [3.68, 2.12, 21.7], [5.53, 1.09, 24.63], [3.68, 0.05, 26.07], [3.69, 2.17, 27.51], [3.68, 4.24, 7.17], [1.84, 3.17, 8.61], [1.84, 5.3, 10.04], [3.68, 4.25, 12.96], [1.84, 3.19, 14.4], [1.84, 5.31, 15.84], [3.68, 4.25, 18.82], [1.84, 3.19, 20.26], [1.84, 5.31, 21.7], [3.67, 4.3, 24.64], [1.85, 3.21, 26.08], [1.86, 5.38, 27.58], [4.48, 1.51, 56.85], [2.02, 5.75, 56.51], [-0.42, 1.51, 54.42], [4.48, 1.51, 52.46], [2.03, 5.75, 51.75], [4.48, 1.51, 49.88], [2.03, 5.76, 49.17], [-0.42, 1.51, 47.21], [4.48, 1.51, 45.25], [2.03, 5.75, 44.54], [4.48, 1.51, 42.67], [2.03, 5.76, 41.97], [-0.42, 1.51, 40.01], [4.48, 1.51, 38.05], [2.03, 5.75, 37.34], [4.48, 1.51, 35.47], [2.03, 5.76, 34.78], [-0.43, 1.5, 32.8], [4.49, 1.5, 30.77], [2.02, 5.74, 30.14], [0.8, 3.63, 56.85], [2.02, 1.51, 56.51], [3.25, 3.63, 54.42], [0.8, 3.63, 52.46], [2.03, 1.51, 51.75], [0.8, 3.63, 49.88], [2.03, 1.51, 49.17], [3.25, 3.63, 47.21], [0.8, 3.63, 45.25], [2.03, 1.51, 44.54], [0.8, 3.63, 42.67], [2.03, 1.51, 41.97], [3.25, 3.63, 40.01], [0.8, 3.63, 38.05], [2.03, 1.51, 37.34], [0.8, 3.63, 35.47], [2.03, 1.51, 34.77], [3.25, 3.65, 32.78], [0.8, 3.63, 30.8], [2.03, 1.51, 30.36], [-2.88, 5.75, 56.85], [-1.65, 3.63, 56.51], [-0.42, 5.76, 54.42], [-2.87, 5.75, 52.46], [-1.65, 3.63, 51.75], [-2.88, 5.76, 49.88], [-1.65, 3.63, 49.17], [-0.42, 5.75, 47.21], [-2.87, 5.75, 45.25], [-1.65, 3.63, 44.54], [-2.88, 5.76, 42.67], [-1.65, 3.63, 41.97], [-0.42, 5.75, 40.01], [-2.87, 5.75, 38.05], [-1.65, 3.63, 37.34], [-2.88, 5.76, 35.47], [-1.65, 3.64, 34.77], [-0.41, 5.76, 32.79], [-2.89, 5.76, 30.78], [-1.64, 3.64, 30.36]], "largest_force_eV_per_A": 0.024}, "notes_on_the_results": {"warnings": ["In r²SCAN's narrower gaps the two crystals' bands overlap, so charge that passes between them may make the offsets too small."]}, "run_times": ["structure search with the learned potential PET-MAD and D3 (108 atoms): 88 s on 16 vCPUs (AMD EPYC).", "r²SCAN+rVV10 potentials and edges of a bulk crystal in our DFT code, 2 runs (3 to 5 atoms): 5 to 11 s each on 16 vCPUs (AMD EPYC, Intel Xeon).", "HSE06 band edges of a bulk crystal in our DFT code, 2 runs (3 to 5 atoms): 7 to 8 s each on 16 vCPUs (AMD EPYC).", "r²SCAN+rVV10 relaxation of a slab in our DFT code, 3 runs (48 to 108 atoms): 41 to 482 s each on 16 vCPUs (AMD EPYC, Intel Xeon).", "r²SCAN+rVV10 single point of a slab in our DFT code, 3 runs (48 to 108 atoms): 39 to 300 s each on 16 vCPUs (AMD EPYC, Intel Xeon)."]}